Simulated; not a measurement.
{"formula": "LiSr2OsN4", "space_group": "P2_1/m", "property": "magnetic ground state among collinear orders", "method": {"name": "r²SCAN", "program": "dft", "known_error": "On insulators without a U in our tests, it told rightly whether a magnet has a net moment or is an antiferromagnet in 124 of 135, missed measured ordered moments by 0.4 μB on average, and gave an order to 9 of 22 that really have none. Its competing phases and elements may have used any of our builds. Put on one zero, their energies agreed within 0.13 meV per atom in nine of ten, but about one magnetic run in fifty ended in another state."}, "notes": ["The moments are spins alone, and a site's is that within a sphere whose radius is about 0.4 of its atom's shortest bond.", "A label such as N2 counts that element's sites, in the structure's order.", "The values with spin–orbit coupling rest on a further run, with no atom moved and the spins started along c. All the others leave it out."], "caution": "Some of these results are doubtful; see the notes after them.", "structure": {"cell": {"a": 6.162, "b": 5.824, "c": 6.895, "beta": 106.73}, "sites": [["Li", "2e", 0.1893, 0.25, 0.3117], ["Sr", "2e", 0.7229, 0.25, 0.4303], ["Sr", "2e", 0.7661, 0.25, 0.9414], ["Os", "2e", 0.2258, 0.25, 0.8019], ["N", "2e", 0.3842, 0.25, 0.067], ["N", "2e", 0.3957, 0.25, 0.6237], ["N", "4f", 0.0305, 0.0063, 0.7499]], "relaxed_in": "r²SCAN", "starting_structure": "a guess, made by putting other elements into another crystal's structure, and relaxing or resizing it with learned potentials"}, "values": {"magnetic_order": "antiferromagnetic", "kind_of_order_is_decided_in_this_method": true, "net_moment_μB_per_formula_unit": 0.0, "site_moments_μB": {"Os": [0.24, -0.24], "N2": [0.03, -0.03], "N3": [0.07, -0.07]}, "with_spin_orbit": {"sizes_of_spin_moments_μB": {"Os": 0.23}}, "without_it_on_the_same_k_points": {"sizes_of_spin_moments_μB": {"Os": 0.24}}, "list_of_orders": [{"order": "the ground state's order (spins opposed in none of the Os–Os pairs at 4.72 Å, all at 5.16 Å, all at 5.28 Å and none at 6.90 Å)", "energy_meV_per_magnetic_atom": -25}, {"order": "spins opposed in none of the Os–Os pairs at 4.72 Å, none at 5.16 Å, all at 5.28 Å and all at 6.90 Å", "energy_meV_per_magnetic_atom": -15.4}, {"order": "spins opposed in all of the Os–Os pairs at 4.72 Å, all at 5.16 Å, all at 5.28 Å and none at 6.90 Å", "energy_meV_per_magnetic_atom": -9.4}, {"order": "spins opposed in half of the Os–Os pairs at 4.72 Å, half at 5.16 Å, half at 5.28 Å and all at 6.90 Å", "energy_meV_per_magnetic_atom": -3.1}, {"order": "parallel spins", "energy_meV_per_magnetic_atom": 0}]}, "ground_state": {"method": "r²SCAN", "program": "dft", "energy_above_hull_meV_per_atom": 0}, "notes_on_the_results": {"notes": ["By their coarse meshes of k-points, the list's energies can be several meV off.", "Spins are parallel out to 4.70 Å, and opposed in all of the Os–Os pairs at 5.19 Å and in all at 5.30 Å. The spins form (100) layers 2.7 to 3.2 Å apart, two up and two down.", "This is the lowest state found from 13 collinear starts. The list's distances and energies, per Os, are from rougher runs with fewer k-points, on the structure relaxed from parallel spins. With the two compared states relaxed and with the full k-points, this state lies 27 meV per Os below parallel spins. The list leaves out further states, from −1.1 up.", "In r²SCAN, a gap as narrow as this crystal's is often half the real one, or less."]}}